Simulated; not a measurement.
{"material": "R-3m RbNdS₂(10-14) on P2₁/c As₂Se₃(010)", "family": "junctions of semiconductors and insulators", "design": {"substrate": "As2Se3", "film": "RbNdS2", "fit": 1}, "method": "One abrupt interface between two stoichiometric slabs in vacuum, at 0 K, with the film strained to the substrate. Indices are on the axes of each space group's standard setting. Each crystal was relaxed beforehand in r²SCAN+rVV10 in VASP. The learned potential PET-MAD ranked its faces and endings, and with D3 chose the arrangement, and but for magnetic metals and some other magnets set the film's thinning and inner displacements and each slab's far face, which DFT holds as they are. r²SCAN+rVV10 in our DFT code (PAW, 480 eV, dipole correction) relaxed up to 6 Å on each side of the interface, and the same atoms of each slab alone, for up to three pairs of endings. The values are those of the pair with the highest work of separation less the cost of its two cuts, which is the potential's less what the bare slabs gain in DFT. Band edges are those of the unstrained bulk crystals in HSE06, plus any spin–orbit shift from r²SCAN in VASP, lined up by the atoms' potentials in each slab's middle, and followed to the interface along any field there.", "check_against_measurements": {"summary": "The valence offsets were compared with published measurements on 103 pairs, whatever face was measured, and the conduction offsets on 40, many of them derived from measured gaps. They were 0.91 and 0.93 eV off (root mean square). Half of the valence offsets were within 0.38 eV, but 19 missed by over 1 eV, and the worst by 3.9 eV. Sorted afterwards, those with a face that is said to be made neutral by a partly filled plane, or with a warning of a field, did no better than predicting no change, and those with a gap of over 6 eV were about 1.2 eV off. The work and the dipole are unchecked. About a fifth of the library was added after this comparison: most of its magnets, ordered alloys and semimetals, every crystal of over 24 atoms, and those with Pr, Nd or a noble gas.", "properties": {"valence offset": {"bar": "missed, with a mean error in a change of 0.92 eV, against a bar of 0.35 and 1.76 for predicting no change", "least_change_taken_as_resolved": "0.95 eV"}, "conduction offset": {"bar": "missed, with a mean error in a change of 0.70 eV, against a bar of 0.35 and 1.42 for predicting no change", "least_change_taken_as_resolved": "0.95 eV"}}}, "warnings": ["The 4f electrons of Nd are held in the core, as for a trivalent atom, by pslibrary's PAW files with an added f projector that was set by agreement with VASP.", "In real RbNdS₂, 4f levels can lie inside this gap, which may then be narrower, and neither code has them.", "Nothing tests how far the two crystals would react in time, or whether this interface could be grown. Other faces, endings or oxygen contents can give very different values."], "substrate": {"formula": "As2Se3", "space_group": "P2_1/c", "lattice_lengths_A": [4.306, 9.982, 12.828], "face": "(010)", "cells_in_the_ending": 1, "outer_planes_before_relaxing": "Se₂, As₂Se at 1.0 Å, As₂Se at 2.2 Å, Se₂ at 3.0 Å", "on_the_relaxed_bare_face": "each element's outermost atom lies at a depth of 0.0 Å for Se and 0.8 Å for As", "hse06_gap_eV": 1.96, "r2scan_rvv10_gap_without_spin_orbit_coupling_eV": 1.47, "spin_orbit_coupling_included": true, "bare_ionisation_energy_eV": 5.66, "bare_electron_affinity_eV": 3.69}, "film": {"formula": "RbNdS2", "space_group": "R-3m", "lattice_lengths_A": [4.196, 4.196, 22.913], "face": "(10-14)", "cells_in_the_ending": 1, "outer_planes_before_relaxing": "RbNdS, S at 0.4 Å", "on_the_relaxed_bare_face": "each element's outermost atom lies at a depth of 0.0 Å for Rb, 0.3 Å for S and 0.8 Å for Nd", "note": "The lattice lengths are the unstrained crystal's, and the bare levels the strained film's.", "hse06_gap_eV": 3.08, "r2scan_rvv10_gap_without_spin_orbit_coupling_eV": 2.53, "spin_orbit_coupling_included": true, "bare_ionisation_energy_eV": 4.79, "bare_electron_affinity_eV": 1.72}, "fit": "3 cells of RbNdS₂(10-14) on 2 of As₂Se₃(010), with [20-2-1] along [100], in 104.4 Å² and 172 atoms; the film is strained by −3.5% and −4.9% in the plane and +2.5% along its normal", "values": {"valence_offset_eV": 0.17, "conduction_offset_eV": 1.28, "work_of_separation_J_per_m2": 0.39, "shortest_distance_across_A": 3.13, "interface_dipole_eV": -0.7, "alignment": "staggered (type II), with the lower conduction edge in As₂Se₃ and the higher valence edge in RbNdS₂"}, "standard_errors": {}, "definitions": {"valence_offset_eV": "The film's valence edge less the substrate's.", "conduction_offset_eV": "The film's conduction edge less the substrate's.", "work_of_separation_J_per_m2": "The energy to part the interface into two relaxed slabs, with the film still strained.", "shortest_distance_across_A": "The shortest distance between an atom of the substrate and one of the film.", "interface_dipole_eV": "How far joining raises the film's levels against the substrate's, from where a common vacuum level puts them."}, "search": ["the learned potential PET-MAD, with D3's dispersion, relaxed 32 placings, and has a work of separation of 0.45 J/m² for this one", "As₂Se₃ ends, before relaxing and in one cell of its face, in Se₂, As₂Se at 1.0 Å, As₂Se at 2.2 Å, Se₂ at 3.0 Å", "RbNdS₂ ends, before relaxing and in one cell of its face, in RbNdS, S at 0.4 Å", "the potential has no spin, and was given La in place of Nd"], "other_endings": [], "bonding": "shortest distance across 3.13 Å (S–Se, the film's atom first); contacts within 1.17 times their covalent radii and 0.7 Å of both atoms' shortest: Rb–Se 3.8 per nm² at 3.29–3.93 Å, Nd–Se 1.9 per nm² at 3.33–3.42 Å, Rb–As 1.9 per nm² at 3.60–3.67 Å", "structure": {"cell_A": [[8.613, 0.0, 0.0], [-0.109, 12.122, 0.0], [0.0, 0.0, 56.0]], "symbols": "Se Se As As Se Se As As Se Se Se Se As As Se Se As As Se Se Se Se As As Se Se As As Se Se Se Se As As Se Se As As Se Se Se Se As As Se Se As As Se Se Se Se As As Se Se As As Se Se Se Se As As Se Se As As Se Se Se Se As As Se Se As As Se Se Se Se As As Se Se As As Se Se Se Se As As Se Se As As Se Se S Rb Nd S S Rb Nd S S Rb Nd S S Rb Nd S S Rb Nd S S Rb Nd S S Rb Nd S S Rb Nd S S Rb Nd S S Rb Nd S S Rb Nd S S Rb Nd S S Rb Nd S S Rb Nd S S Rb Nd S S Rb Nd S S Rb Nd S S Rb Nd S", "substrate_atoms": 100, "positions_from_the_learned_potential_A": [[2.31, 10.37, 6.84], [2.38, 4.96, 7.0], [3.85, 12.05, 7.69], [3.94, 3.3, 7.84], [0.33, 7.64, 7.89], [2.53, 1.57, 8.83], [1.75, 9.35, 8.93], [1.75, 6.02, 9.05], [0.17, 11.0, 9.75], [0.22, 4.33, 9.93], [4.12, 7.92, 11.83], [4.18, 1.18, 12.11], [2.62, 6.2, 12.68], [2.61, 2.86, 12.89], [1.81, 10.65, 12.94], [4.01, 4.59, 13.9], [0.4, 8.92, 13.95], [0.52, 0.13, 14.17], [1.97, 7.25, 14.73], [2.02, 1.86, 15.01], [2.17, 10.26, 16.82], [2.23, 4.88, 17.1], [3.68, 11.99, 17.67], [3.8, 3.2, 17.88], [0.18, 7.53, 17.93], [2.39, 1.47, 18.89], [1.59, 9.26, 18.94], [1.58, 5.93, 19.16], [0.02, 10.94, 19.72], [0.07, 4.2, 20.0], [4.12, 7.92, 21.81], [4.18, 1.18, 22.09], [2.62, 6.2, 22.66], [2.61, 2.86, 22.88], [1.81, 10.65, 22.92], [4.01, 4.59, 23.88], [0.4, 8.92, 23.93], [0.52, 0.13, 24.15], [1.97, 7.25, 24.71], [2.02, 1.86, 24.99], [2.37, 10.28, 26.94], [2.45, 4.97, 27.08], [3.93, 12.03, 27.62], [4.04, 3.25, 27.72], [0.36, 7.6, 28.14], [2.68, 1.54, 28.83], [1.78, 9.35, 29.07], [1.81, 5.91, 29.17], [0.24, 11.1, 29.81], [0.32, 4.13, 29.93], [6.62, 10.37, 6.84], [6.69, 4.96, 7.0], [8.16, 12.05, 7.69], [8.25, 3.3, 7.84], [4.64, 7.64, 7.89], [6.84, 1.57, 8.83], [6.05, 9.35, 8.93], [6.05, 6.02, 9.05], [4.48, 11.0, 9.75], [4.52, 4.33, 9.93], [8.43, 7.92, 11.83], [8.48, 1.18, 12.11], [6.92, 6.2, 12.68], [6.91, 2.86, 12.89], [6.11, 10.65, 12.94], [8.32, 4.59, 13.9], [4.71, 8.92, 13.95], [4.82, 0.13, 14.17], [6.28, 7.25, 14.73], [6.33, 1.86, 15.01], [6.48, 10.26, 16.82], [6.53, 4.88, 17.1], [7.99, 11.99, 17.67], [8.1, 3.2, 17.88], [4.49, 7.53, 17.93], [6.7, 1.47, 18.89], [5.9, 9.26, 18.94], [5.89, 5.93, 19.16], [4.33, 10.94, 19.72], [4.38, 4.2, 20.0], [8.43, 7.92, 21.81], [8.48, 1.18, 22.09], [6.92, 6.2, 22.66], [6.91, 2.86, 22.88], [6.11, 10.65, 22.92], [8.32, 4.59, 23.88], [4.71, 8.92, 23.93], [4.82, 0.13, 24.15], [6.28, 7.25, 24.71], [6.33, 1.86, 24.99], [6.75, 10.26, 26.92], [6.82, 5.01, 27.08], [8.19, 12.06, 27.7], [8.3, 3.23, 27.78], [4.68, 7.61, 28.14], [6.88, 1.55, 28.87], [6.14, 9.32, 29.07], [6.16, 5.96, 29.2], [4.63, 11.08, 29.71], [4.68, 4.17, 29.85], [1.46, 11.67, 48.93], [3.91, 9.65, 49.16], [8.27, 9.64, 48.53], [6.29, 7.61, 48.44], [8.19, 9.65, 45.72], [1.98, 7.62, 45.56], [6.22, 7.62, 45.52], [4.3, 9.63, 45.23], [6.24, 11.64, 42.59], [0.01, 9.65, 42.31], [4.32, 9.65, 42.31], [2.39, 7.66, 42.03], [4.41, 9.62, 39.44], [6.79, 7.63, 39.16], [2.48, 7.63, 39.16], [0.52, 9.68, 38.89], [2.51, 11.71, 36.27], [4.84, 9.67, 35.81], [0.62, 9.67, 35.91], [7.28, 7.65, 35.72], [0.61, 9.65, 33.05], [2.86, 11.76, 32.42], [7.24, 7.64, 32.86], [5.35, 9.63, 32.53], [1.5, 7.63, 48.93], [3.95, 5.6, 49.16], [8.31, 5.6, 48.53], [6.33, 3.57, 48.44], [8.22, 5.61, 45.72], [2.02, 3.58, 45.56], [6.26, 3.58, 45.52], [4.34, 5.59, 45.23], [6.28, 7.6, 42.59], [0.05, 5.61, 42.31], [4.35, 5.61, 42.31], [2.43, 3.62, 42.03], [4.44, 5.58, 39.44], [6.82, 3.59, 39.16], [2.52, 3.59, 39.16], [0.56, 5.64, 38.89], [2.55, 7.65, 36.3], [4.91, 5.63, 35.93], [0.65, 5.63, 35.91], [7.32, 3.62, 35.7], [0.63, 5.66, 33.06], [2.96, 7.64, 32.02], [7.23, 3.6, 32.79], [5.36, 5.65, 32.68], [1.54, 3.59, 48.93], [3.99, 1.56, 49.16], [8.34, 1.56, 48.53], [6.26, 11.66, 48.44], [8.26, 1.57, 45.72], [1.95, 11.66, 45.56], [6.19, 11.66, 45.52], [4.37, 1.55, 45.23], [6.31, 3.56, 42.59], [0.08, 1.57, 42.31], [4.39, 1.57, 42.31], [2.36, 11.7, 42.03], [4.48, 1.54, 39.44], [6.75, 11.67, 39.16], [2.44, 11.68, 39.16], [0.59, 1.6, 38.89], [2.58, 3.6, 36.27], [4.99, 1.58, 36.04], [0.65, 1.58, 35.92], [7.25, 11.65, 35.68], [0.59, 1.59, 33.09], [2.95, 3.56, 32.62], [7.18, 11.69, 32.76], [5.41, 1.56, 32.82]], "relaxed_positions_A": [[2.31, 10.37, 6.84], [2.38, 4.96, 7.0], [3.85, 12.05, 7.69], [3.94, 3.3, 7.84], [0.33, 7.64, 7.89], [2.53, 1.57, 8.83], [1.75, 9.35, 8.93], [1.75, 6.02, 9.05], [0.17, 11.0, 9.75], [0.22, 4.33, 9.93], [4.12, 7.92, 11.83], [4.18, 1.18, 12.11], [2.62, 6.2, 12.68], [2.61, 2.86, 12.89], [1.81, 10.65, 12.94], [4.01, 4.59, 13.9], [0.4, 8.92, 13.95], [0.52, 0.13, 14.17], [1.97, 7.25, 14.73], [2.02, 1.86, 15.01], [2.17, 10.26, 16.82], [2.23, 4.88, 17.1], [3.68, 11.99, 17.67], [3.8, 3.2, 17.88], [0.18, 7.53, 17.93], [2.39, 1.47, 18.89], [1.59, 9.26, 18.94], [1.58, 5.93, 19.16], [0.02, 10.94, 19.72], [0.07, 4.2, 20.0], [4.12, 7.92, 21.81], [4.18, 1.18, 22.09], [2.62, 6.2, 22.66], [2.61, 2.86, 22.88], [1.81, 10.65, 22.92], [4.01, 4.59, 23.88], [0.4, 8.92, 23.93], [0.52, 0.13, 24.15], [1.97, 7.25, 24.71], [2.02, 1.86, 24.99], [2.32, 10.21, 26.99], [2.38, 4.95, 27.14], [3.88, 11.98, 27.63], [4.0, 3.24, 27.72], [0.34, 7.56, 28.17], [2.64, 1.51, 28.81], [1.72, 9.33, 29.14], [1.75, 5.86, 29.26], [0.18, 11.1, 29.81], [0.25, 4.06, 29.95], [6.62, 10.37, 6.84], [6.69, 4.96, 7.0], [8.16, 12.05, 7.69], [8.25, 3.3, 7.84], [4.64, 7.64, 7.89], [6.84, 1.57, 8.83], [6.05, 9.35, 8.93], [6.05, 6.02, 9.05], [4.48, 11.0, 9.75], [4.52, 4.33, 9.93], [8.43, 7.92, 11.83], [8.48, 1.18, 12.11], [6.92, 6.2, 12.68], [6.91, 2.86, 12.89], [6.11, 10.65, 12.94], [8.32, 4.59, 13.9], [4.71, 8.92, 13.95], [4.82, 0.13, 14.17], [6.28, 7.25, 14.73], [6.33, 1.86, 15.01], [6.48, 10.26, 16.82], [6.53, 4.88, 17.1], [7.99, 11.99, 17.67], [8.1, 3.2, 17.88], [4.49, 7.53, 17.93], [6.7, 1.47, 18.89], [5.9, 9.26, 18.94], [5.89, 5.93, 19.16], [4.33, 10.94, 19.72], [4.38, 4.2, 20.0], [8.43, 7.92, 21.81], [8.48, 1.18, 22.09], [6.92, 6.2, 22.66], [6.91, 2.86, 22.88], [6.11, 10.65, 22.92], [8.32, 4.59, 23.88], [4.71, 8.92, 23.93], [4.82, 0.13, 24.15], [6.28, 7.25, 24.71], [6.33, 1.86, 24.99], [6.69, 10.19, 26.95], [6.75, 4.97, 27.11], [8.13, 12.0, 27.67], [8.25, 3.2, 27.77], [4.65, 7.56, 28.22], [6.83, 1.51, 28.84], [6.09, 9.3, 29.15], [6.12, 5.89, 29.27], [4.58, 11.08, 29.76], [4.64, 4.1, 29.89], [1.38, 11.67, 48.76], [3.83, 9.64, 48.98], [8.19, 9.64, 48.35], [6.21, 7.61, 48.26], [8.1, 9.64, 45.54], [1.9, 7.61, 45.39], [6.14, 7.61, 45.34], [4.22, 9.63, 45.05], [6.16, 11.64, 42.41], [-0.07, 9.65, 42.13], [4.23, 9.65, 42.13], [2.31, 7.65, 41.85], [4.32, 9.62, 39.26], [6.7, 7.63, 38.98], [2.4, 7.63, 38.98], [0.44, 9.67, 38.71], [2.46, 11.7, 36.12], [4.83, 9.65, 35.76], [0.61, 9.66, 35.83], [7.28, 7.63, 35.62], [0.63, 9.63, 32.98], [2.93, 11.72, 32.55], [7.3, 7.62, 32.89], [5.46, 9.61, 32.38], [1.42, 7.63, 48.76], [3.87, 5.6, 48.98], [8.22, 5.6, 48.35], [6.24, 3.57, 48.26], [8.14, 5.6, 45.54], [1.94, 3.57, 45.39], [6.18, 3.57, 45.34], [4.25, 5.59, 45.05], [6.19, 7.6, 42.41], [-0.04, 5.6, 42.13], [4.27, 5.61, 42.13], [2.35, 3.61, 41.85], [4.36, 5.58, 39.26], [6.74, 3.58, 38.98], [2.43, 3.59, 38.98], [0.47, 5.63, 38.71], [2.51, 7.64, 36.14], [4.89, 5.62, 35.85], [0.64, 5.62, 35.84], [7.32, 3.61, 35.62], [0.65, 5.65, 32.98], [3.02, 7.63, 32.12], [7.3, 3.57, 32.84], [5.46, 5.62, 32.53], [1.45, 3.59, 48.76], [3.9, 1.56, 48.98], [8.26, 1.55, 48.35], [6.17, 11.65, 48.26], [8.18, 1.56, 45.54], [1.86, 11.66, 45.39], [6.1, 11.66, 45.34], [4.29, 1.55, 45.05], [6.23, 3.56, 42.41], [0.0, 1.56, 42.13], [4.3, 1.57, 42.13], [2.27, 11.7, 41.85], [4.39, 1.54, 39.26], [6.67, 11.67, 38.98], [2.36, 11.67, 38.98], [0.51, 1.59, 38.71], [2.53, 3.59, 36.13], [4.96, 1.57, 35.93], [0.64, 1.57, 35.85], [7.25, 11.64, 35.6], [0.64, 1.58, 33.02], [3.02, 3.55, 32.7], [7.25, 11.69, 32.82], [5.5, 1.55, 32.69]], "largest_force_eV_per_A": 0.047}, "notes_on_the_results": {"warnings": ["In the slab of RbNdS₂, the elements' potentials have shifted from the bulk's by amounts that differ by 0.35 eV, and their mean places its edges."]}, "run_times": ["structure search with the learned potential PET-MAD and D3 (172 atoms): 305 s on 16 vCPUs (AMD EPYC).", "r²SCAN+rVV10 potentials and edges of a bulk crystal in our DFT code, 2 runs (4 to 20 atoms): 6 to 7 s each on 16 vCPUs (AMD EPYC).", "HSE06 band edges of a bulk crystal in our DFT code (20 atoms): 35 s on 16 vCPUs (AMD EPYC).", "HSE06 band edges of a bulk crystal in our DFT code (4 atoms): 14 s on 16 vCPUs (AMD EPYC).", "r²SCAN+rVV10 relaxation of a slab in our DFT code, 3 runs (72 to 172 atoms): 74 to 1,498 s each on 16 vCPUs (AMD EPYC, Intel Xeon).", "r²SCAN+rVV10 single point of a slab in our DFT code, 3 runs (72 to 172 atoms): 40 to 773 s each on 16 vCPUs (AMD EPYC)."]}